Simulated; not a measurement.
{"property": "nucleation of a metal on a surface: a small cluster, flat against heaped", "metal": "In", "atoms": 6, "substrate": "bare cubic TaN(100), distorted", "series": ["In clusters on bare cubic TaN(100), distorted, by the number of atoms", "Clusters of 6 atoms on bare cubic TaN(100), distorted, by the metal", "Clusters of 6 In atoms, by the substrate"], "slab": "The slab was cut from the bulk crystal, with 3 atomic layers. The lowest is held at the bulk's places. Its cell has 96 atoms. Real cubic TaN has vacancies. This perfect, thin slab distorts, which in r²SCAN+rVV10 lifts one top N in four and lowers the energy by about 0.17 eV for each top Ta. That pattern is this cell's, not a measured one, and another functional or an adsorbate can change it. ", "method": "Plane-wave PAW DFT, with a dipole correction, a 3×3 k-mesh and 0.15 eV of Gaussian smearing, from which the energies are extrapolated to none. PBEsol (cutoff 510 eV) chose the structures. r²SCAN+rVV10 (510 eV) and RPBE (510 eV) relaxed those again wherever they give a value, with no wider search. All are on r²SCAN+rVV10's lattice. In the DFT code each final energy had a search for lower electronic states with collinear spins, which doesn't try every magnetic order. There is no spin–orbit, zero-point or thermal term, and no vibrations were calculated. The free atom is in each method's lowest state, which needn't be the real atom's.", "search": "The learned potentials PET-MAD-S v1.6.0 and PET-OMat-S v1.0.0 (with D3) and a third one relaxed 490 random, grown and altered starts, and any that split or came within 4.3 Å of its periodic image was dropped. PBEsol at 450 eV on a 2×2 k-mesh shifted off Γ began to relax 27 of their low structures, and went on with 8, of which 2 had the full settings. A potential also chose some of the relaxations' steps, but every structure here ends on DFT's own forces (at most 0.06 eV/Å, or 0.08 in the other relaxed methods).", "definitions": "A cluster is heaped if an atom sits on top of others, or stands over 1.2 Å above one and clearly further from the slab, so an upright one counts. Any other is called flat, and can be tilted, puckered or even three-dimensional. Either may be a saddle. One under which a bond of the slab has parted counts apart, as reacted. Reactions, alloying and defects weren't searched for. But for their difference, the energies are of the lower of flat and heaped, and a positive binding is a gain.", "known_errors": "This method missed our own marks against measurements. In r²SCAN+rVV10, dimers' binding on metals had a median error of 47% (0.09 eV; always guessing the measured median gives 34%), too strong in 6 of 14, with the right sign in 10 of 11 changes over 0.1 eV. Lone atoms' binding, nearly all on metals, had a median error of 26% (0.53 eV; always guessing the measured median gives 15%), too strong in 21 of 26, with the right sign in 48 of 62 changes over 0.1 eV. Whether the flat cluster of six is the lower gave the observed wetting in 50 of 59 pairs, and wrongly said 'wets' in 9 and 'does not wet' in 0, while guessing that metals alone are wetted gets 50. No nitride, silica or passivated face was among these. A search of twice the effort from another seed, on 25 random pairs of this sort, ended over 0.1 eV lower for 8 of 129 structures and as much higher for 1 (by at most 1.2 eV, or 11% of that one's binding against free atoms). It found 6 forms that the first hadn't, and missed 3. With a denser mesh (and a metal one layer thicker) or a wider sheet, the binding per atom of 12 clusters of four against free atoms moved by at most 0.09 eV (2%). Heaped less flat moved by at most 0.11 eV (10% of its mean size), but for one case whose new search missed the lowest heap, by 2.0 eV.", "doubts": ["Some of these results are doubtful; see the notes after them."], "energies_eV": {"heaped less flat, for the whole cluster (positive if flat is lower)": {"PBEsol": 0.52, "r²SCAN+rVV10": 0.56, "RPBE": 0.41}, "binding per atom, against lone adatoms": {"PBEsol": 0.34, "r²SCAN+rVV10": 0.29, "RPBE": 0.28}, "binding of the last atom, against a lone adatom": {"PBEsol": 0.54, "r²SCAN+rVV10": 0.51, "RPBE": 0.47}, "binding per atom, against free atoms": {"PBEsol": 2.77, "r²SCAN+rVV10": 2.75, "RPBE": 1.92}, "binding against two clusters, of 4 and 2 atoms": {"PBEsol": 0.4, "r²SCAN+rVV10": 0.58, "RPBE": 0.37}, "binding against two clusters, of 3 and 3 atoms": {"PBEsol": 0.49, "r²SCAN+rVV10": 0.31, "RPBE": 0.38}}, "agreement_on_the_sign": {"heaped less flat, for the whole cluster (positive if flat is lower)": "all 3 methods agree", "binding per atom, against lone adatoms": "all 3 methods agree"}, "structures_in_PBEsol": {"surface_cell_ang": [[12.41, 0.0], [0.0, 12.41]], "flat": {"shape": "planar", "raised_atoms": 0, "distances_between_neighbours_ang": [3.07, 3.13, 3.13, 3.19, 3.19, 3.22, 3.22], "each_atom's_nearest_in_the_slab_ang": ["N 2.52", "N 2.52", "N 2.42", "N 2.44", "N 2.44", "N 2.42"], "heights_over_the_clean_slab's_highest_atom_but_H_ang": [2.3, 2.3, 2.07, 2.1, 2.11, 2.07], "largest_move_of_a_slab_atom_but_H_ang": 0.23, "bader_charge_e": 0.47, "atoms'_Hirshfeld_moments_muB": [0.0, 0.0, 0.0, 0.0, 0.0, 0.0], "moment_of_the_cell_muB": 0.0, "work_function_eV": 3.91, "binding_within_the_cluster_lifted_off_and_frozen_eV": 9.08, "binding_of_that_frozen_cluster_to_the_slab_eV": 7.52, "distance_to_its_periodic_image_ang": 6.1, "atoms_from_its_middle_ang": ["In -0.02 1.53 0.14", "In 0.02 -1.54 0.14", "In -3.13 1.59 -0.09", "In -3.17 -1.63 -0.05", "In 3.17 1.63 -0.05", "In 3.13 -1.59 -0.09"], "nearest_slab_atoms_ang": ["N 3.09 -1.55 -2.51", "N -3.09 1.55 -2.51", "N -3.11 -1.56 -2.49", "N 3.10 1.56 -2.49", "N -0.08 1.60 -2.37", "N 0.07 -1.60 -2.37", "Ta 4.75 -3.09 -2.50", "Ta -4.75 3.09 -2.51", "Ta 4.71 3.17 -2.52", "Ta -4.72 -3.17 -2.52", "Ta 4.75 -0.05 -2.53", "Ta -4.76 0.05 -2.53", "Ta -1.46 -3.10 -2.52", "Ta 1.46 3.10 -2.52", "Ta 1.46 0.06 -2.48", "Ta -1.51 3.22 -2.52", "Ta 1.51 -3.22 -2.52", "Ta -1.46 -0.06 -2.48"]}, "heaped": {"shape": "three-dimensional", "raised_atoms": 1, "distances_between_neighbours_ang": [2.91, 2.93, 2.98, 3.0, 3.06, 3.44, 3.45, 3.57, 3.82], "each_atom's_nearest_in_the_slab_ang": ["N 2.45", "N 2.45", "N 2.45", "N 2.45", "Ta 3.97", "N 2.40"], "heights_over_the_clean_slab's_highest_atom_but_H_ang": [2.09, 2.17, 2.07, 2.16, 3.64, 2.03], "largest_move_of_a_slab_atom_but_H_ang": 0.27, "bader_charge_e": 0.36, "atoms'_Hirshfeld_moments_muB": [0.0, 0.0, 0.0, 0.0, 0.0, 0.0], "moment_of_the_cell_muB": 0.0, "work_function_eV": 3.91, "binding_within_the_cluster_lifted_off_and_frozen_eV": 8.68, "binding_of_that_frozen_cluster_to_the_slab_eV": 7.41, "distance_to_its_periodic_image_ang": 5.5, "atoms_from_its_middle_ang": ["In -1.45 -1.05 -0.27", "In 2.00 -0.95 -0.19", "In -1.44 2.77 -0.29", "In 2.12 2.48 -0.20", "In 0.11 0.85 1.28", "In -1.35 -4.10 -0.33"], "nearest_slab_atoms_ang": ["N -1.37 -3.88 -2.72", "N -1.30 -0.78 -2.69", "N 1.72 -0.74 -2.61", "N 1.84 2.33 -2.63", "N -1.37 2.31 -2.70", "Ta -2.94 3.94 -2.70", "Ta 3.27 -2.29 -2.70", "Ta -3.00 -2.26 -2.69", "Ta 3.29 3.93 -2.70", "Ta 0.32 -5.39 -2.72", "Ta 0.30 3.91 -2.72", "Ta -2.97 -5.52 -2.71", "Ta 0.31 -2.44 -2.69", "Ta 3.37 0.71 -2.72", "Ta -3.00 0.67 -2.70"]}}, "lone_adatom": {"binding_against_the_free_atom_eV": {"PBEsol": 2.43, "r²SCAN+rVV10": 2.46, "RPBE": 1.64}, "in_PBEsol": {"each_atom's_nearest_in_the_slab_ang": ["N 2.33"], "heights_over_the_clean_slab's_highest_atom_but_H_ang": [1.93], "largest_move_of_a_slab_atom_but_H_ang": 0.18, "bader_charge_e": 0.03, "atoms'_Hirshfeld_moments_muB": [0.0], "moment_of_the_cell_muB": 0.0, "work_function_eV": 3.62}}, "free_atom's_unpaired_electrons": {"PBEsol": 1.0, "r²SCAN+rVV10": 1.0, "RPBE": 1.0}, "clean_slab_in_PBEsol": {"work_function_eV": 3.39}, "other_runs": "Those of the lone adatom, the clean slab and the other references are in this pair's record of two atoms, and each smaller cluster's in its own.", "notes_on_the_results": {"doubts": ["The clean slab is magnetic in r²SCAN+rVV10, which may be an artefact, and the energies there include whatever of that magnetism the metal quenches."]}, "run_times": ["relaxations with a learned potential, and not DFT, 5 runs (102 atoms): 1 to 26 s each on one shared H100.", "search for a cluster's structures on the learned potential PET-MAD-S v1.6.0 (102 atoms): 667 s on 8 vCPUs (AMD EPYC).", "search for a cluster's structures on the learned potential PET-OMat-S v1.0.0 (102 atoms): 369 s on 8 vCPUs (Intel Xeon).", "PBEsol points of a first look at a cluster, in the DFT code, 10 runs (102 atoms): 104 to 256 s each on 8 vCPUs (AMD EPYC, AMD EPYC 9755, Intel Xeon).", "PBEsol points of a first look at a cluster (first steps chosen on PET-MAD-S v1.6.0, corrected to them), in the DFT code, 8 runs (102 atoms): 161 to 573 s each on 8 vCPUs (AMD EPYC, Intel Xeon).", "PBEsol points of a first look at a cluster (first steps chosen on PET-OMat-S v1.0.0, corrected to them), in the DFT code, 9 runs (102 atoms): 143 to 2,692 s each on 8 vCPUs (AMD EPYC, AMD EPYC 9755, Intel Xeon).", "PBEsol points that relax a cluster (first steps chosen on PET-OMat-S v1.0.0, corrected to them), in the DFT code, 4 runs (102 atoms): 98 to 263 s each on 8 vCPUs (AMD EPYC, AMD EPYC 9755, Intel Xeon).", "PBEsol points that relax a cluster, in the DFT code, 3 runs (102 atoms): 185 to 249 s each on 8 vCPUs (AMD EPYC, AMD EPYC 9755, Intel Xeon).", "PBEsol points that relax a cluster (first steps chosen on PET-MAD-S v1.6.0, corrected to them), in the DFT code (102 atoms): 336 s on 8 vCPUs (AMD EPYC).", "PBEsol points that relax a cluster, with the search for lower states (first steps chosen on PET-OMat-S v1.0.0, corrected to them), in the DFT code, 2 runs (102 atoms): 563 to 670 s each on 32 vCPUs (AMD EPYC).", "r²SCAN+rVV10 points that relax a cluster, with the search for lower states (first steps chosen on PET-OMat-S v1.0.0, corrected to them), in the DFT code, 2 runs (102 atoms): 2,749 to 7,394 s each on 32 vCPUs (AMD EPYC, Intel Xeon).", "RPBE points that relax a cluster, with the search for lower states (first steps chosen on PET-OMat-S v1.0.0, corrected to them), in the DFT code, 2 runs (102 atoms): 1,019 to 4,375 s each on 32 vCPUs (AMD EPYC, Intel Xeon).", "PBEsol single points of a cluster lifted off its slab, with the search for lower states, in the DFT code, 2 runs (6 atoms): 74 to 146 s each on 8 vCPUs (Intel Xeon)."]}